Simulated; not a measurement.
{"property": "nucleation of a metal on a surface: a small cluster, flat against heaped", "metal": "Mg", "atoms": 4, "substrate": "bare TiC(100)", "series": ["Mg clusters on bare TiC(100), by the number of atoms", "Clusters of 4 atoms on bare TiC(100), by the metal", "Clusters of 4 Mg atoms, by the substrate"], "slab": "The slab was cut from the bulk crystal, with 4 atomic layers. The lowest 2 are held at the bulk's places. Its cell has 104 atoms. ", "method": "Plane-wave PAW DFT, with a dipole correction, a 3×3 k-mesh and 0.15 eV of Gaussian smearing, from which the energies are extrapolated to none. r²SCAN+rVV10 (cutoff 450 eV) chose the structures. RPBE (420 eV) and PBEsol (420 eV) relaxed those again wherever they give a value, with no wider search. All are on r²SCAN+rVV10's lattice. In the DFT code each final energy had a search for lower electronic states with collinear spins, which doesn't try every magnetic order. There is no spin–orbit, zero-point or thermal term, and no vibrations were calculated. The free atom is in each method's lowest state, which needn't be the real atom's.", "search": "The learned potentials PET-MAD-S v1.6.0 and PET-OMat-S v1.0.0 (with D3) and a third one relaxed 506 random, grown and altered starts, and any that split or came within 4.3 Å of its periodic image was dropped. r²SCAN+rVV10 at 450 eV on a 2×2 k-mesh shifted off Γ began to relax 13 of their low structures, and went on with 7, of which 3 had the full settings. A potential also chose some of the relaxations' steps, but every structure here ends on DFT's own forces (at most 0.06 eV/Å, or 0.08 in the other relaxed methods).", "definitions": "A cluster is heaped if an atom sits on top of others, or stands over 1.2 Å above one and clearly further from the slab, so an upright one counts. Any other is called flat, and can be tilted, puckered or even three-dimensional. Either may be a saddle. One under which a bond of the slab has parted counts apart, as reacted. Reactions, alloying and defects weren't searched for. But for their difference, the energies are of the lower of flat and heaped, and a positive binding is a gain.", "known_errors": "This method missed our own marks against measurements. In r²SCAN+rVV10, dimers' binding on metals had a median error of 47% (0.09 eV; always guessing the measured median gives 34%), too strong in 6 of 14, with the right sign in 10 of 11 changes over 0.1 eV. Lone atoms' binding, nearly all on metals, had a median error of 26% (0.53 eV; always guessing the measured median gives 15%), too strong in 21 of 26, with the right sign in 48 of 62 changes over 0.1 eV. Whether the flat cluster of six is the lower gave the observed wetting in 50 of 59 pairs, and wrongly said 'wets' in 9 and 'does not wet' in 0, while guessing that metals alone are wetted gets 50. No nitride, silica or passivated face was among these. A search of twice the effort from another seed, on 25 random pairs of this sort, ended over 0.1 eV lower for 8 of 129 structures and as much higher for 1 (by at most 1.2 eV, or 11% of that one's binding against free atoms). It found 6 forms that the first hadn't, and missed 3. With a denser mesh (and a metal one layer thicker) or a wider sheet, the binding per atom of 12 clusters of four against free atoms moved by at most 0.09 eV (2%). Heaped less flat moved by at most 0.11 eV (10% of its mean size), but for one case whose new search missed the lowest heap, by 2.0 eV.", "energies_eV": {"binding per atom, against lone adatoms": {"r²SCAN+rVV10": 0.48, "RPBE": 0.58, "PBEsol": 0.6}, "binding of the last atom, against a lone adatom": {"r²SCAN+rVV10": 0.74, "RPBE": 0.91, "PBEsol": 0.97}, "energy per atom over the bulk metal": {"r²SCAN+rVV10": 0.17, "RPBE": 0.29, "PBEsol": 0.14}, "binding per atom, against free atoms": {"r²SCAN+rVV10": 1.64, "RPBE": 1.04, "PBEsol": 1.58}, "binding against two clusters, of 2 and 2 atoms": {"r²SCAN+rVV10": 0.86, "RPBE": 1.02, "PBEsol": 0.97}}, "agreement_on_the_sign": {"binding per atom, against lone adatoms": "all 3 methods agree"}, "structures_in_r²SCAN+rVV10": {"surface_cell_ang": [[11.02, 0.0], [0.0, 11.02]], "flat": {"shape": "planar", "raised_atoms": 0, "distances_between_neighbours_ang": [2.82, 2.82, 3.02, 3.31, 3.32], "each_atom's_nearest_in_the_slab_ang": ["C 2.17", "C 2.17", "C 2.40", "C 2.27"], "heights_over_the_clean_slab's_highest_atom_but_H_ang": [2.17, 2.17, 2.34, 2.19], "largest_move_of_a_slab_atom_but_H_ang": 0.09, "atoms'_Hirshfeld_moments_muB": [0.0, 0.0, 0.0, 0.0], "moment_of_the_cell_muB": 0.0, "work_function_eV": 3.59, "binding_within_the_cluster_lifted_off_and_frozen_eV": 0.7, "binding_of_that_frozen_cluster_to_the_slab_eV": 5.87, "distance_to_its_periodic_image_ang": 7.3, "atoms_from_its_middle_ang": ["Mg -2.32 1.25 -0.05", "Mg 2.04 -1.67 -0.05", "Mg -0.70 -1.04 0.13", "Mg 0.98 1.47 -0.03"], "nearest_slab_atoms_ang": ["C 2.33 -2.08 -2.15", "C -2.82 1.35 -2.15", "C 1.46 2.19 -2.13", "C -0.25 -0.38 -2.14", "Ti 1.90 0.06 -2.35", "Ti -0.68 1.78 -2.35", "Ti -2.40 -0.82 -2.32", "Ti 0.16 -2.53 -2.32", "C -1.95 -2.93 -2.21", "Ti -3.23 3.47 -2.34", "Ti 4.44 -1.65 -2.34"]}, "heaped": {"shape": "planar", "raised_atoms": 2, "distances_between_neighbours_ang": [2.9, 3.0, 3.0, 3.32], "each_atom's_nearest_in_the_slab_ang": ["C 5.14", "C 5.14", "C 2.16", "C 2.16"], "heights_over_the_clean_slab's_highest_atom_but_H_ang": [5.18, 5.18, 2.19, 2.19], "largest_move_of_a_slab_atom_but_H_ang": 0.1, "atoms'_Hirshfeld_moments_muB": [0.0, 0.0, 0.0, 0.0], "moment_of_the_cell_muB": 0.0, "work_function_eV": 3.11, "binding_within_the_cluster_lifted_off_and_frozen_eV": 0.42, "binding_of_that_frozen_cluster_to_the_slab_eV": 3.98, "distance_to_its_periodic_image_ang": 7.8, "atoms_from_its_middle_ang": ["Mg 1.41 0.34 1.50", "Mg -1.43 -0.24 1.49", "Mg -1.62 -0.38 -1.50", "Mg 1.63 0.28 -1.50"], "nearest_slab_atoms_ang": ["C -2.12 -0.48 -3.59", "C 2.14 0.37 -3.59", "Ti 0.01 -0.06 -3.84", "Ti 1.71 2.52 -3.81", "Ti -2.55 1.67 -3.81", "Ti -1.69 -2.63 -3.81", "Ti 2.57 -1.78 -3.81"]}}, "lone_adatom": {"binding_against_the_free_atom_eV": {"r²SCAN+rVV10": 1.17, "RPBE": 0.46, "PBEsol": 0.98}, "in_r²SCAN+rVV10": {"each_atom's_nearest_in_the_slab_ang": ["C 2.14"], "heights_over_the_clean_slab's_highest_atom_but_H_ang": [2.23], "largest_move_of_a_slab_atom_but_H_ang": 0.09, "bader_charge_e": 0.84, "atoms'_Hirshfeld_moments_muB": [0.7], "moment_of_the_cell_muB": 1.0, "work_function_eV": 4.09}}, "free_atom's_unpaired_electrons": {"r²SCAN+rVV10": 0.0, "RPBE": 0.0, "PBEsol": 0.0}, "bulk_metal_cohesive_energy_eV": {"r²SCAN+rVV10": 1.82, "RPBE": 1.33, "PBEsol": 1.72}, "clean_slab_in_r²SCAN+rVV10": {"work_function_eV": 4.5}, "other_runs": "Those of the lone adatom, the clean slab and the other references are in this pair's record of two atoms, and each smaller cluster's in its own.", "notes_on_the_results": {"doubts": ["With 4 Mg, a heaped structure that was about 0.9 eV lower on the rough settings didn't keep that form as it was relaxed further. So the heaped one that is left lies high, and the energies that would rest on it are left out."]}, "run_times": ["relaxations with a learned potential, and not DFT, 5 runs (108 atoms): 1 to 16 s each on one shared H100.", "search for a cluster's structures on the learned potential PET-MAD-S v1.6.0 (108 atoms): 697 s on 8 vCPUs (AMD EPYC).", "search for a cluster's structures on the learned potential PET-OMat-S v1.0.0 (108 atoms): 363 s on 8 vCPUs (AMD EPYC).", "r²SCAN+rVV10 points of a first look at a cluster, in the DFT code, 4 runs (108 atoms): 10 to 11 s each on one H100.", "r²SCAN+rVV10 points of a first look at a cluster (first steps chosen on PET-MAD-S v1.6.0, corrected to them), in the DFT code, 5 runs (108 atoms): 18 to 26 s each on one H100.", "r²SCAN+rVV10 points of a first look at a cluster (first steps chosen on PET-OMat-S v1.0.0, corrected to them), in the DFT code, 4 runs (108 atoms): 16 to 18 s each on one H100.", "r²SCAN+rVV10 points that relax a cluster (first steps chosen on PET-OMat-S v1.0.0, corrected to them), in the DFT code (108 atoms): 32 s on one H100.", "r²SCAN+rVV10 points that relax a cluster (first steps chosen on PET-MAD-S v1.6.0, corrected to them), in the DFT code (108 atoms): 40 s on one H100.", "r²SCAN+rVV10 points that relax a cluster, with the search for lower states, in the DFT code, 3 runs (108 atoms): 37 to 52 s each on one H100.", "RPBE points that relax a cluster, with the search for lower states, in the DFT code, 2 runs (108 atoms): 25 to 44 s each on one H100.", "PBEsol points that relax a cluster, with the search for lower states, in the DFT code, 2 runs (108 atoms): 24 to 25 s each on one H100.", "r²SCAN+rVV10 single points of a cluster lifted off its slab, with the search for lower states, in the DFT code, 2 runs (4 atoms): 13 to 15 s each on one H100."]}